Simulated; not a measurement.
{"material": "amorphous Si₅₂Al₁₉Sc₁₉Ti₁₀ oxide", "family": "silicate, aluminate and oxynitride glasses", "design": {"Al": 19, "Mg": 0, "Sr": 0, "La": 0, "Y": 0, "Sc": 19, "Ta": 0, "Ti": 10, "nitrogen": 0}, "nominal_atomic_percent": {"Si": 18.5, "Al": 6.76, "Sc": 6.76, "Ti": 3.56, "O": 64.41}, "method": "One small cell of this glass, which a learned potential quenched from the melt. r²SCAN in the DFT code relaxed the atoms without spin, in a cell whose volume the potential had set, and HSE06 was run on the result. A gap lies between a cell's highest filled and lowest empty levels at Γ, so tail and defect states count. The formation energy is from the elements' crystals and O₂ and N₂ molecules, with no correction. The quench is many orders of magnitude faster than any real melt's, and the glass has no hydrogen or pores, so a deposited film may be denser or lighter. This composition may crystallise or unmix when it is really melted.", "check_against_measurements": "None of these values has been checked against measurements.", "atoms_in_the_cell": {"Al": 6, "O": 52, "Sc": 6, "Si": 15, "Ti": 2}, "shows_crystalline_order": false, "formation_energy_ev_per_atom": -3.101, "r2scan_gap_ev": 3.639, "hse06_gap_ev": 4.93, "relaxation": {"converged": true, "steps": 8, "energy_change_ev": -0.122, "largest_force_left_ev_per_angstrom": 0.046}, "structure_from_the_learned_potential": {"cubic_cell_side_angstrom": 10.387, "positions_angstrom": {"Al": [[9.352, 7.606, 2.596], [9.67, 4.839, 1.26], [3.063, 9.038, 2.501], [1.028, 8.328, 6.748], [9.764, 3.936, 6.289], [7.288, 5.176, 3.436]], "O": [[4.512, 4.772, 9.616], [9.784, 0.505, 8.256], [8.245, 6.769, 3.669], [0.757, 2.882, 6.775], [9.952, 9.371, 0.013], [8.046, 4.748, 1.859], [6.531, 8.12, 5.983], [9.938, 4.039, 4.538], [9.938, 7.751, 6.058], [8.269, 7.857, 1.172], [1.797, 3.146, 3.547], [3.088, 3.654, 5.884], [4.48, 7.971, 2.801], [2.968, 1.994, 7.977], [7.601, 9.455, 9.358], [6.931, 3.267, 3.5], [2.09, 8.051, 1.452], [10.319, 1.4, 4.056], [4.316, 0.963, 10.011], [9.788, 9.185, 3.15], [7.292, 4.968, 5.288], [2.688, 3.015, 10.38], [7.768, 1.949, 10.056], [0.209, 6.29, 1.959], [3.583, 0.211, 1.993], [9.214, 5.262, 7.292], [7.048, 5.206, 8.767], [4.369, 6.367, 4.95], [2.599, 7.563, 6.552], [2.885, 5.893, 2.769], [5.695, 1.776, 1.814], [8.829, 7.175, 9.071], [4.336, 3.195, 3.631], [8.268, 0.937, 2.559], [2.419, 9.191, 4.07], [4.966, 6.593, 7.772], [5.9, 1.343, 4.653], [5.86, 9.632, 1.073], [8.66, 2.566, 6.43], [3.029, 1.271, 4.935], [6.737, 0.977, 7.342], [1.041, 8.761, 8.421], [1.391, 10.082, 6.196], [8.49, 0.039, 5.148], [1.603, 0.645, 9.792], [2.243, 4.513, 8.279], [5.774, 6.978, 10.262], [10.074, 3.228, 1.987], [4.236, 9.581, 5.983], [2.123, 5.582, 0.299], [9.503, 4.778, 9.923], [5.726, 5.83, 2.77]], "Sc": [[6.391, 10.098, 5.833], [6.174, 7.762, 1.547], [8.206, 6.918, 5.764], [10.062, 0.977, 6.252], [6.936, 3.058, 5.722], [7.895, 2.572, 1.557]], "Si": [[0.207, 2.973, 3.515], [2.802, 10.106, 5.311], [5.59, 5.902, 9.104], [4.872, 0.483, 1.09], [8.657, 5.567, 8.812], [1.872, 6.487, 1.616], [9.162, 0.184, 3.635], [0.488, 10.007, 9.214], [3.033, 2.805, 4.496], [2.922, 4.513, 9.768], [8.646, 8.443, 10.065], [5.632, 2.284, 3.361], [4.324, 6.423, 3.358], [2.896, 1.608, 9.573], [2.279, 3.277, 7.238]], "Ti": [[4.355, 7.547, 6.348], [7.868, 0.774, 8.752]]}}, "structure_relaxed_by_dft": {"cubic_cell_side_angstrom": 10.387, "positions_angstrom": {"Al": [[9.358, 7.606, 2.614], [9.671, 4.832, 1.266], [3.029, 9.046, 2.493], [1.0, 8.31, 6.76], [9.772, 3.966, 6.282], [7.278, 5.172, 3.427]], "O": [[4.517, 4.794, 9.636], [9.772, 0.485, 8.251], [8.256, 6.756, 3.681], [0.768, 2.916, 6.765], [9.947, 9.391, 0.02], [8.046, 4.729, 1.854], [6.567, 8.158, 5.983], [9.953, 4.066, 4.534], [9.896, 7.759, 6.087], [8.276, 7.85, 1.186], [1.805, 3.167, 3.556], [3.12, 3.642, 5.892], [4.468, 7.994, 2.759], [2.954, 1.987, 7.976], [7.594, 9.414, 9.357], [6.926, 3.256, 3.479], [2.058, 8.053, 1.437], [10.319, 1.416, 4.051], [4.314, 0.954, 10.002], [9.797, 9.185, 3.158], [7.28, 4.931, 5.276], [2.694, 3.012, 10.362], [7.763, 1.941, 10.051], [0.209, 6.274, 1.966], [3.562, 0.221, 1.99], [9.211, 5.276, 7.301], [7.055, 5.249, 8.794], [4.387, 6.397, 4.936], [2.57, 7.542, 6.548], [2.903, 5.91, 2.752], [5.684, 1.778, 1.807], [8.869, 7.172, 9.097], [4.335, 3.165, 3.637], [8.274, 0.919, 2.53], [2.393, 9.179, 4.069], [4.98, 6.599, 7.774], [5.912, 1.344, 4.654], [5.872, 9.664, 1.088], [8.693, 2.583, 6.409], [3.006, 1.253, 4.932], [6.787, 0.974, 7.352], [1.031, 8.738, 8.437], [1.37, 10.075, 6.205], [8.521, 0.06, 5.138], [1.611, 0.628, 9.79], [2.281, 4.521, 8.263], [5.748, 7.01, 10.273], [10.075, 3.219, 1.995], [4.212, 9.547, 5.978], [2.105, 5.565, 0.294], [9.512, 4.762, 9.932], [5.737, 5.869, 2.765]], "Sc": [[6.355, 10.083, 5.86], [6.171, 7.792, 1.538], [8.185, 6.929, 5.766], [10.047, 0.983, 6.251], [6.974, 3.021, 5.677], [7.902, 2.554, 1.546]], "Si": [[0.213, 2.986, 3.523], [2.773, 10.086, 5.315], [5.586, 5.934, 9.116], [4.856, 0.487, 1.088], [8.674, 5.571, 8.826], [1.875, 6.487, 1.609], [9.177, 0.199, 3.625], [0.492, 9.991, 9.216], [3.033, 2.791, 4.505], [2.928, 4.513, 9.765], [8.663, 8.436, 10.088], [5.634, 2.267, 3.356], [4.335, 6.46, 3.344], [2.891, 1.6, 9.567], [2.29, 3.274, 7.235]], "Ti": [[4.319, 7.534, 6.353], [7.868, 0.73, 8.784]]}}, "run_times": ["a learned potential's quench at 7 K/ps in LAMMPS, 4 melts to a run, 4 runs (399 to 402 atoms): 4,331 to 5,026 s each on 4 vCPUs (AMD EPYC).", "a learned potential's quench of 6 small cells in LAMMPS (79 atoms): 285 s on 4 vCPUs (AMD EPYC).", "r²SCAN relaxation, 6 runs (79 to 81 atoms): 39 to 58 s each on 16 vCPUs (AMD EPYC, Intel Xeon).", "r²SCAN single point, 6 runs (79 to 81 atoms): 6 to 10 s each on 16 vCPUs (AMD EPYC, Intel Xeon).", "HSE06 single point, 6 runs (79 to 81 atoms): 11 to 44 s each on 16 vCPUs (AMD EPYC)."]}